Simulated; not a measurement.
{"material": "Pm-3m Cu₃Au(110) on R-3c LaAlO₃(11-20)", "family": "metals on semiconductors and insulators", "design": {"substrate": "LaAlO3", "film": "Cu3Au", "fit": 1}, "method": "One abrupt interface between two stoichiometric slabs in vacuum, at 0 K, with the film strained to the substrate. Indices are on the axes of each space group's standard setting. Each crystal was relaxed beforehand in r²SCAN+rVV10 in VASP. The learned potential PET-MAD ranked its faces and endings, and with D3 chose the arrangement, and but for magnetic metals and some other magnets set the film's thinning and inner displacements and each slab's far face, which DFT holds as they are. r²SCAN+rVV10 in our DFT code (PAW, 480 eV, dipole correction) relaxed up to 6 Å on each side of the interface, and the same atoms of each slab alone, for up to three pairs of endings. The values are those of the pair with the highest work of separation less the cost of its two cuts, which is the potential's less what the bare slabs gain in DFT. Band edges are those of the unstrained bulk crystals in HSE06, plus any spin–orbit shift from r²SCAN in VASP, lined up by the atoms' potentials in each slab's middle, and followed to the interface along any field there.", "check_against_measurements": {"summary": "The barriers were compared with published measurements on 249 pairs, whatever face was measured and with a pair's two barriers related by its measured gap, and were 0.45 eV off for electrons and 0.53 for holes (root mean square), with the largest misses on wide gaps. Their differences between two substrates under one metal beat predicting none, though for electrons only narrowly without the gaps of over 5 eV, but those between two metals on one substrate didn't: they were 0.44 eV off against 0.38, though 70% of those measured at 0.2 eV or more had the right sign. The works were compared with those of 62 pairs, mostly from liquid drops on ceramics or glass and then raised by 28% (the median by which the solid metals' calculated surface energies exceed their liquids' measured surface tensions), and were 0.76 J/m² too high on average, most of all on nitrides, SiC and diamond, and their differences were worse than predicting none (1.04 against 0.54 J/m²). The dipole is unchecked. Where two metals' barriers were calculated to differ by 0.65 eV or more, the measured difference was typically a third of that, so a ranking of metals is the calculation's, and may not hold in real contacts. The 25 electron barriers that were calculated at 0.6 eV or less, with 1.5 eV or more for holes, were 0.5 eV too low on average. About a fifth of the library was added after this comparison: most of its magnets, ordered alloys and semimetals, every crystal of over 24 atoms, and those with Pr, Nd or a noble gas. Eleven electron barriers with those metals, seven of them Cr's, were then 0.77 eV off, or 0.43 without Cr on BN, which was 2.2 eV too low. Three more were stopped unfinished.", "properties": {"electron barrier": {"bar": "missed, with an error in a change of substrate of 0.63 eV, against a bar of 0.40 and 1.31 for predicting no change", "least_change_taken_as_resolved": "0.65 eV"}, "hole barrier": {"bar": "missed, with an error in a change of substrate of 0.80 eV, against a bar of 0.40 and 1.71 for predicting no change", "least_change_taken_as_resolved": "0.8 eV"}}, "failed": {"a barrier's change between two metals on one substrate": "an error of 0.44 eV, against a bar of 0.40 and 0.38 for predicting no change", "work of separation": "an error in a change of 1.04 J/m², against a bar of 0.45 and 0.54 for predicting no change"}}, "known_limit": "Against measurements of liquid metals on crystals with a gap, this method's works of separation did worse than predicting no change. They are those of ideal, clean faces, and can be many times the measured ones, above all on diamond, SiC and nitrides.", "warnings": ["Nothing tests how far the two crystals would react in time, or whether this interface could be grown. Other faces, endings or oxygen contents can give very different values."], "caution": "Some of these results are doubtful; see the notes after them.", "substrate": {"formula": "LaAlO3", "space_group": "R-3c", "lattice_lengths_A": [5.35, 5.35, 13.066], "face": "(11-20)", "cells_in_the_ending": 1, "outer_planes_before_relaxing": "O₂, La₂Al₂O at 1.4 Å, O at 1.6 Å, O₄ at 2.8 Å (the cut goes through a plane of O₄, and leaves it partly filled, with O₂)", "on_the_relaxed_bare_face": "each element's outermost atom lies at a depth of 0.0 Å for O, 0.9 Å for La and 1.1 Å for Al", "hse06_gap_eV": 5.24, "r2scan_rvv10_gap_without_spin_orbit_coupling_eV": 4.34, "spin_orbit_coupling_included": true, "bare_ionisation_energy_eV": 7.44, "bare_electron_affinity_eV": 2.2}, "film": {"formula": "Cu3Au", "space_group": "Pm-3m", "lattice_lengths_A": [3.726, 3.726, 3.726], "face": "(110)", "cells_in_the_ending": 1, "outer_planes_before_relaxing": "CuAu, Cu₂ at 1.3 Å, CuAu at 2.6 Å", "on_the_relaxed_bare_face": "each element's outermost atom lies at a depth of 0.0 Å for Au and 0.0 Å for Cu", "note": "The lattice lengths are the unstrained crystal's, and the bare levels the strained film's.", "bare_work_function_eV": 4.72}, "fit": "2 cells of Cu₃Au(110) on 1 of LaAlO₃(11-20), with [1-10] along [1-10-1], in 40.4 Å² and 110 atoms; the film is strained by +1.5% and +1.2% in the plane and −0.9% along its normal", "values": {"electron_barrier_eV": 2.03, "hole_barrier_eV": 3.21, "work_of_separation_J_per_m2": 1.6, "shortest_distance_across_A": 1.86, "interface_dipole_eV": 0.49}, "standard_errors": {}, "definitions": {"electron_barrier_eV": "The substrate's conduction edge less the Fermi level.", "hole_barrier_eV": "The Fermi level less the substrate's valence edge.", "work_of_separation_J_per_m2": "The energy to part the interface into two relaxed slabs, with the film still strained.", "shortest_distance_across_A": "The shortest distance between an atom of the substrate and one of the film.", "interface_dipole_eV": "How far joining raises the film's levels against the substrate's, from where a common vacuum level puts them."}, "search": ["the learned potential PET-MAD, with D3's dispersion, relaxed 48 placings of 6 pairs of endings, and has a work of separation of 1.78 J/m² for this one", "LaAlO₃ ends, before relaxing and in one cell of its face, in O₂, La₂Al₂O at 1.4 Å, O at 1.6 Å, O₄ at 2.8 Å (the cut goes through a plane of O₄, and leaves it partly filled, with O₂)", "Cu₃Au ends, before relaxing and in one cell of its face, in CuAu, Cu₂ at 1.3 Å, CuAu at 2.6 Å"], "other_endings": ["in the same DFT with LaAlO₃ ending in O₂, La₂Al₂O at 1.2 Å, O at 1.4 Å, O₄ at 2.6 Å (the cut goes through a plane of O₄, and leaves it partly filled, with O₂) and Cu₃Au ending in Cu₂, CuAu at 1.3 Å, Cu₂ at 2.6 Å, which ranks 0.07 J/m² behind: electron barrier 1.51 eV, hole barrier 3.73 eV, dipole +0.67 eV and work of separation 1.36 J/m², with a bare ionisation energy of 7.54 eV for LaAlO₃, a bare work function of 4.48 eV for Cu₃Au and Cu–O nearest across (its joined cell's furthest atom, of Cu, moved 0.25 Å)", "in the same DFT with Cu₃Au ending in Cu₂, CuAu at 1.3 Å, Cu₂ at 2.6 Å, which ranks 0.17 J/m² behind: electron barrier 1.72 eV, hole barrier 3.52 eV, dipole +0.56 eV and work of separation 1.42 J/m², with a bare work function of 4.48 eV for Cu₃Au and Cu–O nearest across (its joined cell's furthest atom, of O, moved 0.34 Å)"], "bonding": "shortest distance across 1.86 Å (Cu–O, the film's atom first); contacts within 1.17 times their covalent radii and 0.7 Å of both atoms' shortest: Cu–O 5.0 per nm² at 1.86–1.87 Å, Au–La 9.9 per nm² at 3.61–3.63 Å", "structure": {"cell_A": [[5.339, 0.0, 0.0], [-0.02, 7.558, 0.0], [0.0, 0.0, 44.8]], "symbols": "O O O La La Al Al O O O O O O La La Al Al O O O O O O La La Al Al O O O O O O La La Al Al O O O O O O La La Al Al O O O O O O La La Al Al O O O O O O La La Al Al O O O Cu Cu Cu Au Cu Cu Cu Au Cu Cu Cu Au Cu Cu Cu Au Cu Cu Cu Au Cu Cu Cu Au Cu Cu Cu Au Cu Cu Cu Au Cu Cu Cu Au Cu Cu Cu Au", "substrate_atoms": 70, "positions_from_the_learned_potential_A": [[1.66, 0.02, 6.75], [1.63, 3.77, 6.79], [5.16, 5.68, 7.59], [2.6, 5.68, 7.72], [2.6, 1.9, 7.74], [0.15, 7.53, 7.84], [0.14, 3.81, 7.86], [5.23, 1.88, 7.76], [3.91, 3.82, 8.94], [1.24, 7.45, 9.26], [3.96, 7.52, 9.02], [1.19, 3.87, 9.33], [2.65, 1.89, 10.34], [5.32, 1.88, 10.46], [5.28, 5.69, 10.49], [2.67, 3.77, 10.46], [2.66, 0.01, 10.46], [2.71, 5.67, 10.58], [1.33, 0.09, 11.81], [4.09, 3.67, 11.7], [1.44, 3.69, 11.92], [4.0, 0.1, 11.81], [5.32, 5.67, 12.99], [2.65, 5.67, 13.14], [2.66, 1.89, 13.14], [5.32, 7.56, 13.14], [5.33, 3.78, 13.14], [5.33, 1.89, 13.29], [3.92, 3.89, 14.4], [1.39, 7.45, 14.4], [4.06, 7.45, 14.55], [1.25, 3.89, 14.55], [2.66, 1.89, 15.66], [5.33, 1.89, 15.81], [5.32, 5.67, 15.81], [2.66, 3.78, 15.81], [2.65, 7.56, 15.81], [2.65, 5.67, 15.96], [1.26, 0.11, 17.07], [4.07, 3.67, 17.07], [1.4, 3.67, 17.22], [3.93, 0.11, 17.22], [5.32, 5.67, 18.34], [2.65, 5.67, 18.49], [2.66, 1.89, 18.49], [5.32, 7.56, 18.49], [5.33, 3.78, 18.49], [5.33, 1.89, 18.64], [3.99, 3.87, 19.83], [1.42, 7.47, 19.71], [4.07, 7.47, 19.93], [1.32, 3.87, 19.81], [2.7, 1.89, 21.07], [5.3, 1.91, 21.14], [-0.02, 5.66, 21.15], [2.64, 3.79, 21.16], [2.64, 7.55, 21.16], [2.65, 5.67, 21.28], [1.19, 0.07, 22.3], [3.9, 3.74, 22.63], [1.24, 3.7, 22.37], [3.86, 0.05, 22.69], [5.24, 5.67, 23.73], [2.65, 5.67, 23.88], [2.64, 1.9, 23.9], [0.06, 0.02, 23.74], [0.06, 3.77, 23.76], [5.23, 1.89, 23.86], [1.52, 7.54, 24.81], [1.53, 3.81, 24.84], [2.72, 5.67, 38.05], [0.27, 5.67, 38.05], [1.5, 3.78, 37.01], [4.17, 3.78, 37.06], [0.13, 5.67, 35.62], [2.85, 5.67, 35.62], [4.17, 3.78, 34.39], [1.5, 3.78, 34.37], [2.83, 5.67, 33.08], [0.16, 5.67, 33.08], [1.5, 3.78, 31.78], [4.17, 3.78, 31.78], [0.16, 5.67, 30.49], [2.82, 5.67, 30.49], [4.16, 3.78, 29.18], [1.5, 3.78, 29.19], [2.86, 5.67, 27.89], [0.11, 5.67, 27.91], [1.49, 3.78, 26.7], [4.16, 3.78, 26.57], [2.73, 1.89, 38.05], [0.28, 1.89, 38.05], [1.51, 0.0, 37.01], [4.18, 0.0, 37.06], [0.14, 1.89, 35.62], [2.86, 1.89, 35.62], [4.18, 0.0, 34.39], [1.51, 0.0, 34.37], [2.84, 1.89, 33.08], [0.17, 1.89, 33.08], [1.51, 0.0, 31.78], [4.18, 0.0, 31.78], [0.17, 1.89, 30.5], [2.84, 1.89, 30.49], [4.18, 0.0, 29.18], [1.51, 0.0, 29.18], [2.87, 1.89, 27.88], [0.12, 1.89, 27.91], [1.48, 7.55, 26.68], [4.15, 7.55, 26.57]], "relaxed_positions_A": [[1.66, 0.02, 6.75], [1.63, 3.77, 6.79], [5.16, 5.68, 7.59], [2.6, 5.68, 7.72], [2.6, 1.9, 7.74], [0.15, 7.53, 7.84], [0.14, 3.81, 7.86], [5.23, 1.88, 7.76], [3.91, 3.82, 8.94], [1.24, 7.45, 9.26], [3.96, 7.52, 9.02], [1.19, 3.87, 9.33], [2.65, 1.89, 10.34], [5.32, 1.88, 10.46], [5.28, 5.69, 10.49], [2.67, 3.77, 10.46], [2.66, 0.01, 10.46], [2.71, 5.67, 10.58], [1.33, 0.09, 11.81], [4.09, 3.67, 11.7], [1.44, 3.69, 11.92], [4.0, 0.1, 11.81], [5.32, 5.67, 12.99], [2.65, 5.67, 13.14], [2.66, 1.89, 13.14], [5.32, 7.56, 13.14], [5.33, 3.78, 13.14], [5.33, 1.89, 13.29], [3.92, 3.89, 14.4], [1.39, 7.45, 14.4], [4.06, 7.45, 14.55], [1.25, 3.89, 14.55], [2.66, 1.89, 15.66], [5.33, 1.89, 15.81], [5.32, 5.67, 15.81], [2.66, 3.78, 15.81], [2.65, 7.56, 15.81], [2.65, 5.67, 15.96], [1.26, 0.11, 17.07], [4.07, 3.67, 17.07], [1.4, 3.67, 17.22], [3.93, 0.11, 17.22], [5.32, 5.67, 18.34], [2.65, 5.67, 18.49], [2.66, 1.89, 18.49], [5.32, 7.56, 18.49], [5.33, 3.78, 18.49], [5.33, 1.89, 18.64], [3.99, 3.88, 19.83], [1.42, 7.47, 19.71], [4.08, 7.46, 19.94], [1.32, 3.88, 19.82], [2.7, 1.89, 21.06], [5.3, 1.9, 21.16], [-0.01, 5.66, 21.16], [2.64, 3.79, 21.17], [2.64, 7.55, 21.17], [2.65, 5.67, 21.3], [1.18, 0.08, 22.3], [3.91, 3.73, 22.64], [1.24, 3.69, 22.38], [3.86, 0.05, 22.71], [5.24, 5.67, 23.74], [2.67, 5.67, 23.9], [2.66, 1.9, 23.94], [0.08, 0.02, 23.75], [0.08, 3.76, 23.77], [5.22, 1.89, 23.89], [1.53, 7.54, 24.83], [1.53, 3.81, 24.87], [2.73, 5.67, 38.11], [0.28, 5.67, 38.11], [1.51, 3.78, 37.07], [4.18, 3.78, 37.12], [0.14, 5.67, 35.68], [2.86, 5.67, 35.68], [4.17, 3.78, 34.45], [1.51, 3.78, 34.43], [2.83, 5.67, 33.14], [0.16, 5.67, 33.14], [1.5, 3.78, 31.84], [4.17, 3.78, 31.84], [0.16, 5.67, 30.53], [2.85, 5.67, 30.52], [4.17, 3.78, 29.23], [1.5, 3.78, 29.23], [2.85, 5.67, 27.93], [0.14, 5.67, 27.95], [1.49, 3.79, 26.73], [4.17, 3.79, 26.61], [2.74, 1.89, 38.11], [0.29, 1.89, 38.11], [1.52, 0.0, 37.07], [4.19, 0.0, 37.12], [0.15, 1.89, 35.68], [2.87, 1.89, 35.68], [4.18, 0.0, 34.45], [1.52, 0.0, 34.43], [2.84, 1.89, 33.14], [0.17, 1.89, 33.14], [1.51, 0.0, 31.84], [4.18, 0.0, 31.84], [0.17, 1.89, 30.53], [2.86, 1.89, 30.52], [4.18, 0.0, 29.23], [1.51, 0.0, 29.22], [2.86, 1.89, 27.92], [0.15, 1.89, 27.94], [1.48, 7.55, 26.7], [4.16, 7.55, 26.62]], "largest_force_eV_per_A": 0.022}, "notes_on_the_results": {"warnings": ["LaAlO₃'s bare levels, and so the dipole, are those of its partly filled plane, and may be far from a real surface's. So may the line-up, where the crystals hardly bond."]}, "run_times": ["structure search with the learned potential PET-MAD and D3 (110 atoms): 341 s on 16 vCPUs (AMD EPYC).", "r²SCAN+rVV10 potentials and edges of a bulk crystal in our DFT code (10 atoms): 9 s on 16 vCPUs (Intel Xeon).", "HSE06 band edges of a bulk crystal in our DFT code (10 atoms): 6 s on 16 vCPUs (AMD EPYC).", "r²SCAN+rVV10 relaxation of a slab in our DFT code, 7 runs (40 to 110 atoms): 43 to 937 s each on 16 vCPUs (AMD EPYC, Intel Xeon).", "r²SCAN+rVV10 single point of a slab in our DFT code, 7 runs (40 to 110 atoms): 56 to 585 s each on 16 vCPUs (Intel Xeon)."]}